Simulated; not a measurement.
{"formula": "La2Ga2Te", "space_group": "R-3m", "property": "orbital make-up of the electronic states", "method": {"name": "r²SCAN+rVV10, with Löwdin's projections of the states", "program": "our DFT code", "known_error": "In our tests on 61 crystals, our DFT code and VASP agreed within 0.05 eV on a centre and 1 point on a share nine times in ten, but another choice of orbitals often changes a share by 10 to 60% of itself, and typically moves a centre by 0.1 eV, or by 0.3 for an early metal's d and 0.7 for a metal's p."}, "notes": ["Our DFT code projects the states on free atoms' orbitals, made orthogonal by Löwdin's method, and our own script averages over energy, so counts and shares are approximate.", "A shell's centre is the mean energy of the middle 80% of its filled states, over all its element's atoms, and its marks are the means around their 10% and 90% points. Its count includes its share of the bonds, so a formally empty shell has one too.", "Energies are from the Fermi level, and states are counted down to −12 eV, or −17 for La 5d, Ga 4s, Ga 4p, Te 5s and Te 5p. A shell may have gaps between its marks, so its centre is a mean and needn't be a level. Weight in a distant band can pull a mark far out, and the centre too.", "Densities of states are of both spins, and are converged to about 5%, except beside narrow peaks and in dips. Those at the Fermi level are averaged over about 0.1 eV, so beside a steep edge they take in its tail.", "The rest of the states lies in shells that aren't named, such as most elements' outer s, or in no orbital, as between the atoms. Most metals' empty p shells aren't projected on, so their neighbours' counts and shares take in part of that weight.", "The d shell of La is wide enough to take in part of the neighbours' states, so its weight in the filled states and at the Fermi level can be too high.", "The f shell of La is empty in the free atom, so its count is mixed in from other states, and its weight in the filled states and at the Fermi level depends much on the projection.", "These states are calculated without spin–orbit coupling, which would split Te 5p."], "structure": {"cell": {"a": 4.347, "c": 25.372}, "sites": [["La", "6c", 0, 0, 0.4149], ["Ga", "6c", 0, 0, 0.1776], ["Te", "3a", 0, 0, 0]], "relaxed_in": "r²SCAN+rVV10", "starting_structure": "a guess, made by putting other elements into another crystal's structure, and relaxing or resizing it with learned potentials"}, "values": {"filled_shells": {"La 5d": {"electrons_per_atom": 2.1, "centre_eV": null, "lower_mark_eV": null, "upper_mark_eV": -0.3}, "La 4f": {"electrons_per_atom": 0.1, "centre_eV": -1.88, "lower_mark_eV": -4.5, "upper_mark_eV": -0.3}, "Ga 4s": {"electrons_per_atom": 1.0, "centre_eV": -6.41, "lower_mark_eV": -8.4, "upper_mark_eV": -3.2}, "Ga 4p": {"electrons_per_atom": 2.2, "centre_eV": -2.2, "lower_mark_eV": null, "upper_mark_eV": -0.7}, "Te 5s": {"electrons_per_atom": 1.6, "centre_eV": -11.62, "lower_mark_eV": -11.8, "upper_mark_eV": -11.5}, "Te 5p": {"electrons_per_atom": 4.4, "centre_eV": -3.37, "lower_mark_eV": -4.1, "upper_mark_eV": -2.4}}, "states_at_the_fermi_level_per_eV_per_atom": 0.26, "mean_states_per_eV_per_atom_in_ranges_from_the_fermi_level": {"−1.5 to 0 eV": 0.58, "−0.3 to 0 eV": 0.36, "0 to 0.3 eV": 0.21, "0 to 1.5 eV": 0.5}, "shares_at_the_fermi_level_percent": {"La 5d": 66, "Ga 4p": 17, "La 4f": 7, "Te 5p": 5, "Ga 4s": 1, "the rest": 4}, "states_at_the_fermi_level_per_eV_per_atom_of_its_element": {"La 5d": 0.43, "La 4f": 0.045, "Ga 4s": 0.006, "Ga 4p": 0.11, "Te 5s": 0.001, "Te 5p": 0.06}}, "ground_state": {"method": "r²SCAN+rVV10", "program": "our DFT code", "energy_above_hull_meV_per_atom": 0, "magnetic_order": "none"}, "notes_on_the_results": {"notes": ["Part of La 5d lies far down, among the s bands, which pull its lower mark down to −7.2 eV, and can pull its centre too, which comes out at −2.31 eV, so neither is given as a value.", "Part of Ga 4p lies far down, among the s bands, which pull its lower mark down to −6.4 eV, so that isn't given as a value.", "Within 1.5 eV of the Fermi level the density of states, per eV and atom and averaged over about 0.1 eV, is highest (1.43) at the upper end of that range. Within 1.5 eV of the Fermi level it is lowest (0.21) at +0.15 eV."]}, "run_times": {"this_property": ["Our DFT code, r²SCAN+rVV10 single point with density of states (5 atoms, 10×10×10 k-mesh, 18×18×18 k-mesh for the density of states): 24 s on 16 vCPUs (AMD EPYC)."]}}